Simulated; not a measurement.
{"series": "Adsorption of the disubstituted silanes, SiH2X2, on Ru(0001), with a quarter layer of O in hcp hollows (2×2)", "what_changes": "the group X", "about": "These values are gathered from the members' own records, and the series may have further members that aren't given here. A pair of members is compared in the methods that have both. The methods disagree on it if two put it in opposite orders, each by more than any stated margin, and it's otherwise too close to tell if one is within that margin. Signs are counted likewise. A percentage is null where the mean size is within the margin. Agreement between methods doesn't show that they're right.", "quantities": [{"quantity": "adsorption energy, in eV", "methods_and_checks": ["Plane-wave PAW DFT, with one adsorbate in a periodic slab's cell. A learned potential proposed the poses, r²SCAN+rVV10 relaxed the best, and the other functionals took its lowest structure, which they relaxed again on metals and left as it was elsewhere, so another form may be lower in them. Each value is for the lowest structure found in which the adsorbate stays whole, counted from the clean slab and the free adsorbate, and is negative for binding. A member that reacted in every start, or in effect in its lowest structure, is missing. Reactions weren't searched for and no barrier was calculated, so a member with no remark on a lower product may be only metastable too. Members can also differ in their cell, as each one's coverage shows, and unlike surfaces in their slab's thickness and in how fully they're ended."], "members": [{"member": "SiH2Cl2", "note": "1.0 per nm²; Cl bonded to the surface's Ru at 2.56 Å; the search also met a lower product of a reaction, at -2.71 eV in r²SCAN+rVV10; its class is unchecked against measurements", "r²SCAN+rVV10": -0.83, "rev-vdW-DF2": -0.69, "vdW-DF2": -0.47}, {"member": "SiH2I2", "note": "1.0 per nm²; I bonded to the surface's Ru at 2.68 Å; the search also met a lower product of a reaction, at -4.00 eV in r²SCAN+rVV10; its class is unchecked against measurements", "r²SCAN+rVV10": -1.38, "rev-vdW-DF2": -1.2}, {"member": "SiH2(NMe2)2", "note": "1.0 per nm²; Si bonded to the surface's O at 1.65 Å, with 2 Ru–O bonds of the slab opened; the search also met a lower product of a reaction, at -3.51 eV in r²SCAN+rVV10; its class is unchecked against measurements", "r²SCAN+rVV10": -2.87, "rev-vdW-DF2": -2.47, "vdW-DF2": -1.22}, {"member": "SiH2(NEt2)2", "note": "0.6 per nm²; Si bonded to the surface's Ru at 2.31 Å, with 1 Si–H bond much stretched, with 1 Ru–O bond of the slab opened; the search also met a lower product of a reaction, at -3.48 eV in r²SCAN+rVV10; its class is unchecked against measurements; its own record has a doubt", "r²SCAN+rVV10": -2.54, "rev-vdW-DF2": -2.15, "vdW-DF2": -0.99}, {"member": "SiH2(NHtBu)2", "note": "0.6 per nm²; H bonded to the surface's Ru at 1.75 Å, hydrogen-bonded; the search also met a lower product of a reaction, at -3.56 eV in r²SCAN+rVV10; its class is unchecked against measurements", "r²SCAN+rVV10": -1.92, "rev-vdW-DF2": -1.63, "vdW-DF2": -1.28}], "agreement": {"margin": 0.05, "all methods": {"on_each_member's_sign": {"agree": 5, "disagree": 0}, "on_each_pair's_order": {"agree": 8, "disagree": 2}}, "rev-vdW-DF2 against r²SCAN+rVV10": {"on_each_member's_sign": {"agree": 5, "disagree": 0}, "on_each_pair's_order": {"agree": 10, "disagree": 0}, "mean_difference": 0.28, "mean_absolute_difference_as_percent_of_the_mean_size": 14.7, "mean_absolute_difference_in_changes_between_members_as_percent_of_their_mean_size": 13.9}, "vdW-DF2 against r²SCAN+rVV10": {"on_each_member's_sign": {"agree": 4, "disagree": 0}, "on_each_pair's_order": {"agree": 4, "disagree": 2}, "mean_difference": 1.05, "mean_absolute_difference_as_percent_of_the_mean_size": 51.5, "mean_absolute_difference_in_changes_between_members_as_percent_of_their_mean_size": 70.9}}}]}